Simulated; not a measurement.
{"formula": "K2B2S5", "space_group": "Pnma", "property": "effective masses", "method": {"name": "r²SCAN+rVV10 without spin–orbit coupling or phonons, as the bare bands' conductivity masses, averaged over each edge's carriers at 300 K", "program": "The DFT code and BoltzTraP2 26.3.1", "known_error": "In our tests against HSE06 with spin–orbit coupling, r²SCAN's mean masses were 8% off for the electrons of 12 semiconductors and 13% off for the holes of nine, which were mostly too light."}, "notes": ["A carrier's mass is the harmonic mean over directions.", "The distance to the next band is the least at one k-point, among the states within 0.1 eV of the edge.", "Coordinates of k are in the reciprocal axes of the conventional cell.", "The remaining notes are on the crystal's structure and ground state.", "The gap in r²SCAN+rVV10 is typically 20 to 30% too narrow, by our tests."], "values": {"electron_mass_mₑ": 1.8, "electron_masses_by_direction_mₑ": {"along c": 0.82, "along a": 2.4, "along b": 37}, "electron_density_of_states_mass_mₑ": 4.2, "effective_density_of_conduction_states_at_300_K_per_cm3": 2.1e+20, "conduction_bottom_at": "zone-boundary point k = (0, 0, 0.5)", "distance_to_the_next_conduction_band_eV": 0.0, "hole_mass_mₑ": 2.5, "hole_masses_by_direction_mₑ": {"along c": 1.5, "along a": 2.0, "along b": 29}, "hole_density_of_states_mass_mₑ": 6.0, "effective_density_of_valence_states_at_300_K_per_cm3": 3.7e+20, "valence_top_at": "zone-boundary point k = (0, 0, 0.5)", "distance_to_the_next_valence_band_eV": 0.0}, "structure": {"cell": {"a": 12.921, "b": 8.085, "c": 8.423}, "sites": [["K", "8d", 0.1701, 0.0073, 0.0559], ["B", "4c", 0.0001, 0.25, 0.3092], ["B", "4c", 0.1035, 0.25, 0.6131], ["S", "4c", 0.1301, 0.25, 0.3983], ["S", "4c", 0.2011, 0.25, 0.759], ["S", "4c", 0.3927, 0.25, 0.0506], ["S", "4c", 0.4675, 0.25, 0.8301], ["S", "4c", 0.4777, 0.25, 0.3965]], "relaxed_in": "r²SCAN+rVV10", "starting_structure": "a guess, made by putting other elements into another crystal's structure, and relaxing or resizing it with learned potentials"}, "ground_state": {"method": "r²SCAN+rVV10", "program": "dft", "energy_above_hull_meV_per_atom": 9, "magnetic_order": "none"}, "notes_on_the_results": {"notes": ["Two bands meet at the conduction bottom, to within 5 meV.", "Two bands meet at the valence top, to within 5 meV.", "The remaining notes are on the crystal's structure and ground state.", "An estimate puts this formula's other structure higher. It rests on a stored DFT result in the DFT code's r²SCAN, shifted by a fit to the scale of the DFT code's r²SCAN+rVV10. Only the shift depends on a structure that a learned potential relaxed."]}, "run_times": {"this_property": ["r²SCAN+rVV10 single point with band energies, 6 runs (36 atoms, 18 k-points): from 14 s (bands at 2 k-points) to 2.6 min (bands at 320 k-points) on 16 vCPUs (Intel Xeon), summing to 7.3 min.", "BoltzTraP2, band interpolation and Boltzmann transport (36 atoms, 13 bands, 363 irreducible k-points): 4 s on 4 vCPUs (AMD EPYC).", "Together these used 1.9 vCPU-hours."]}}